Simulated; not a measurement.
{"formula": "Ba3MgIrO6", "space_group": "R-3c", "property": "Bader charges", "method": {"name": "r²SCAN, with Bader's analysis of the density", "program": "our DFT code", "known_error": "In our tests on over 100 crystals, our DFT code's and VASP's mean charges of an element differed by 0.01 e in the median, and by about 0.3 e at most, in perchlorates, where our DFT code's match a calculation with all the electrons."}, "notes": ["A Bader charge is not an oxidation state: in a salt it's usually smaller, and in an alloy it also counts how the atoms share the space.", "Our own script averages the atoms' charges, and gives any maximum of the density on a bond between two like atoms of a non-metal or metalloid to those atoms.", "The values leave out spin–orbit coupling.", "The remaining notes are on the crystal's structure and ground state.", "The ground state's two gaps alone don't show whether spin–orbit coupling has inverted the bands.", "The magnetic orders were compared without spin–orbit coupling, which is strong on Ir, and can change which is lowest.", "r²SCAN can choose the wrong magnetic order, or give one to a crystal that really has none."], "caution": "The crystal's structure or ground state is in some doubt; see the notes after the results.", "structure": {"cell": {"a": 10.167, "c": 11.336}, "sites": [["Ba", "18e", 0.3632, 0, 0.25], ["Mg", "6a", 0, 0, 0.25], ["Ir", "6b", 0, 0, 0], ["O", "36f", 0.0172, 0.1615, 0.3845]], "relaxed_in": "r²SCAN", "starting_structure": "a guess, made by putting other elements into another crystal's structure, and relaxing or resizing it with learned potentials"}, "values": {"mean_charges_e": {"Ba": 1.53, "Mg": 1.74, "Ir": 1.6, "O": -1.32}, "mean_basin_volumes_Å3": {"Ba": 22.6, "Mg": 5.2, "Ir": 12.1, "O": 14.0}}, "ground_state": {"method": "r²SCAN", "program": "our DFT code", "energy_above_hull_meV_per_atom": 0, "magnetic_order": "ferromagnetic"}, "notes_on_the_results": {"notes": ["The remaining notes are on the crystal's structure and ground state.", "A distortion to a lower symmetry strains the crystal by up to 0.9% and shifts atoms by up to 0.05 Å, which is averaged out in the structure that is given.", "Without a U, the gap in r²SCAN of a compound with moments on an open d shell can be several times too narrow."]}, "run_times": {"this_property": ["Our DFT code, r²SCAN single point with Bader charges (22 atoms, 120 k-points, spin-polarised): 41 s on 16 vCPUs (AMD EPYC)."]}}